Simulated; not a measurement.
{"series": "A film of a polar (Pca2₁) fluorite-type crystal (001), 8 cation planes thick, at the polar bulk's lattice, between CoAl(110) electrodes, polarised upwards, with one O moved from the film's outermost layer into the electrode at the top face", "what_changes": "the film", "about": "These values are gathered from the members' own records, and the series may have further members that aren't given here. A pair of members is compared in the methods that have both. The methods disagree on it if two put it in opposite orders, each by more than any stated margin, and it's otherwise too close to tell if one is within that margin. Signs are counted likewise. A percentage is null where the mean size is within the margin. Agreement between methods doesn't show that they're right.", "quantities": [{"quantity": "the energy to make the defect, in eV", "methods_and_checks": ["Each is a shorted, periodic stack at 0 K, relaxed in r²SCAN+rVV10 in VASP from one domain, with interfaces that the learned potential PET-MAD proposed. The other methods are single points on that structure. The electrodes are strained onto the film, by amounts and in cells that can differ between members. An alloy is one ordered arrangement. A stack with an electrode of pure Fe, Co or Ni has collinear spin, and any other has no spin, even if it's magnetic. A defect can trade electrons with the electrodes, and a charged one is then a sheet of charge, which can cost more than a dilute one would. Against measurements of which electrode takes more oxygen from Hf₀.₅Zr₀.₅O₂, three of four pairs are in the right order, which just misses our mark. TiN rightly comes before RuO₂, Mo and Pt, but W wrongly comes after Pt, by 0.3 eV (9%). Faces of nearly the same energy can have very different barriers, and the search can miss a lower one. Between HfO₂, Hf₀.₅Zr₀.₅O₂ and ZrO₂ on one electrode, beyond the usual shift between those films, 30% of the barriers differed by over 0.25 eV (14% of their mean), and the worst by 2.5 eV, which can reverse the change on switching. So such a difference may come from the face that was found, and not from the film or electrode."], "members": [{"member": "Hf₀.₅Zr₀.₅O₂", "note": "There is one in 79 Å², and the emptied site is 17.5 Å above the bottom cation plane and the atom is 21.0 Å above the bottom cation plane. Its cell has 79 Å², with an electrode strained by up to 7%. It has doubts on spin.", "r²SCAN+rVV10": 2.93, "PBEsol": 2.67, "LDA": 2.52, "RPBE": 2.98}, {"member": "ZrO₂", "note": "There is one in 80 Å², and the emptied site is 17.5 Å above the bottom cation plane and the atom is 20.9 Å above the bottom cation plane. Its cell has 80 Å², with an electrode strained by up to 6%. It has doubts on a distorted electrode and spin.", "r²SCAN+rVV10": 2.55, "PBEsol": 2.46, "LDA": 2.2, "RPBE": 3.04}], "agreement": {"margin": 0.05, "all methods": {"on_each_member's_sign": {"agree": 2, "disagree": 0}, "on_each_pair's_order": {"agree": 0, "disagree": 1}}, "PBEsol against r²SCAN+rVV10": {"on_each_member's_sign": {"agree": 2, "disagree": 0}, "on_each_pair's_order": {"agree": 1, "disagree": 0}, "mean_difference": -0.175, "mean_absolute_difference_as_percent_of_the_mean_size": 6.4, "mean_absolute_difference_in_changes_between_members_as_percent_of_their_mean_size": 44.7}, "LDA against r²SCAN+rVV10": {"on_each_member's_sign": {"agree": 2, "disagree": 0}, "on_each_pair's_order": {"agree": 1, "disagree": 0}, "mean_difference": -0.38, "mean_absolute_difference_as_percent_of_the_mean_size": 13.9, "mean_absolute_difference_in_changes_between_members_as_percent_of_their_mean_size": 15.8}, "RPBE against r²SCAN+rVV10": {"on_each_member's_sign": {"agree": 2, "disagree": 0}, "on_each_pair's_order": {"agree": 0, "disagree": 1}, "mean_difference": 0.27, "mean_absolute_difference_as_percent_of_the_mean_size": 9.9, "mean_absolute_difference_in_changes_between_members_as_percent_of_their_mean_size": 115.8}}}]}